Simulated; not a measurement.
{"series": "Core-level shifts of the host's atoms around a guest on a site of Sc next to Zr on a site of Sc in bixbyite Sc₂O₃", "what_changes": "the guest and the charge, and with them at times the shape or the kind of site", "about": "These values are gathered from the members' own records, and the series may have further members that aren't given here. A pair of members is compared in the methods that have both. The methods disagree on it if two put it in opposite orders, each by more than any stated margin, and it's otherwise too close to tell if one is within that margin. Signs are counted likewise. A percentage is null where the mean size is within the margin. Agreement between methods doesn't show that they're right.", "quantities": [{"quantity": "the O 1s shift of any O that is bonded to H, or else of the defect's own O, or else of the one whose bonds it changes most, or if our count of bonds finds none, of the one within 5.5 Å that has the largest initial-state shift, against its own site in the perfect crystal (or, if it's on none, the mean of the sites), in eV", "methods_and_checks": ["Each is a ΔSCF shift in VASP, with a whole core hole, on r²SCAN's structure in a cell of 160 sites, and is positive for a higher binding energy. A small v is a vacancy. This method missed its lab check: r²SCAN's shifts of hosts' atoms were a mean 56% off those measured for the same bonds at surfaces, at interfaces and in films, mostly too large at charged defects and too small at neutral ones, and its shifts of guests were 89% off. That of Si–H in silicon had the wrong sign, and no metal's line was checked."], "members": [{"member": "Al_Sc–Zr_Sc(+1)", "note": "The O is on or near a site of its own, 2.0 Å from the nearest part of the defect, and has 1 Al at 2.01 Å, 1 Zr at 2.08 Å and 2 Sc at 2.20 Å. The site of Sc that holds Al is of kind 1 of 2, which has 6 O at 2.12 Å in the perfect crystal. The site of Sc that holds Zr is of kind 2 of 2, which has 6 O at 2.08 to 2.16 Å in the perfect crystal.", "r²SCAN": 0.55, "HSE06": 0.56, "PBEsol": 0.53}, {"member": "Al_Sc–Zr_Sc(-1)", "note": "The O is on or near a site of its own, 2.0 Å from the nearest part of the defect, and has 1 Al at 1.99 Å, 2 Sc at 2.12 to 2.18 Å and 1 Zr at 2.22 Å. The site of Sc that holds Al is of kind 1 of 2, which has 6 O at 2.12 Å in the perfect crystal. The site of Sc that holds Zr is of kind 2 of 2, which has 6 O at 2.08 to 2.16 Å in the perfect crystal.", "r²SCAN": -0.17, "HSE06": -0.2, "PBEsol": -0.14}, {"member": "Mg_Sc–Zr_Sc(0)", "note": "The O is on or near a site of its own, 2.1 Å from the nearest part of the defect, and has 1 Zr at 2.05 Å, 2 Sc at 2.10 to 2.17 Å and 1 Mg at 2.17 Å. The site of Sc that holds Mg is of kind 1 of 2, which has 6 O at 2.12 Å in the perfect crystal. The site of Sc that holds Zr is of kind 2 of 2, which has 6 O at 2.08 to 2.16 Å in the perfect crystal. Another O's initial-state shift in r²SCAN is the other way, -0.37 eV against this one's +0.12.", "r²SCAN": 0.17, "HSE06": 0.16, "PBEsol": 0.16}, {"member": "Zr_Sc–Zr_Sc(-2)", "note": "The O is on or near a site of its own, 2.0 Å from the nearest part of the defect, and has 2 Sc at 2.01 to 2.15 Å and 2 Zr at 2.04 to 2.14 Å. The site of Sc that holds Zr is of kind 2 of 2, which has 6 O at 2.08 to 2.16 Å in the perfect crystal. The site of Sc that holds Zr is of kind 2 of 2, which has 6 O at 2.08 to 2.16 Å in the perfect crystal.", "r²SCAN": -0.13, "HSE06": -0.22, "PBEsol": -0.03}, {"member": "Zr_Sc–Zr_Sc(0)", "note": "The O is on or near a site of its own, 2.1 Å from the nearest part of the defect, and has 2 Sc at 2.05 to 2.16 Å and 2 Zr at 2.09 to 2.11 Å. The site of Sc that holds Zr is of kind 2 of 2, which has 6 O at 2.08 to 2.16 Å in the perfect crystal. The site of Sc that holds Zr is of kind 2 of 2, which has 6 O at 2.08 to 2.16 Å in the perfect crystal. Another O's initial-state shift in r²SCAN is the other way, -0.22 eV against this one's +0.47.", "r²SCAN": 0.42, "HSE06": 0.41, "PBEsol": 0.47}], "agreement": {"margin": 0.1, "all methods": {"on_each_member's_sign": {"agree": 4, "disagree": 0, "too_close_to_tell": 1}, "on_each_pair's_order": {"agree": 8, "disagree": 0, "too_close_to_tell": 2}}, "HSE06 against r²SCAN": {"on_each_member's_sign": {"agree": 5, "disagree": 0}, "on_each_pair's_order": {"agree": 9, "disagree": 0, "too_close_to_tell": 1}, "mean_difference": -0.026, "mean_absolute_difference_as_percent_of_the_mean_size": 10.4, "mean_absolute_difference_in_changes_between_members_as_percent_of_their_mean_size": 11.1}, "PBEsol against r²SCAN": {"on_each_member's_sign": {"agree": 4, "disagree": 0, "too_close_to_tell": 1}, "on_each_pair's_order": {"agree": 8, "disagree": 0, "too_close_to_tell": 2}, "mean_difference": 0.03, "mean_absolute_difference_as_percent_of_the_mean_size": 14.6, "mean_absolute_difference_in_changes_between_members_as_percent_of_their_mean_size": 15.1}}}]}